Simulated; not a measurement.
{"material": "P6₃/mmc Ti(0001) on P6₃22 BaAl₂O₄(0001)", "family": "metals on semiconductors and insulators", "design": {"substrate": "BaAl2O4", "film": "Ti", "fit": 1}, "method": "One abrupt interface between two stoichiometric slabs in vacuum, at 0 K, with the film strained to the substrate. Indices are on the axes of each space group's standard setting. Each crystal was relaxed beforehand in r²SCAN+rVV10 in VASP. The learned potential PET-MAD ranked its faces and endings, and with D3 chose the arrangement, and but for magnetic metals and some other magnets set the film's thinning and inner displacements and each slab's far face, which DFT holds as they are. r²SCAN+rVV10 in our DFT code (PAW, 480 eV, dipole correction) relaxed up to 6 Å on each side of the interface, and the same atoms of each slab alone, for up to three pairs of endings. The values are those of the pair with the highest work of separation less the cost of its two cuts, which is the potential's less what the bare slabs gain in DFT. Band edges are those of the unstrained bulk crystals in HSE06, plus any spin–orbit shift from r²SCAN in VASP, lined up by the atoms' potentials in each slab's middle, and followed to the interface along any field there.", "check_against_measurements": {"summary": "The barriers were compared with published measurements on 249 pairs, whatever face was measured and with a pair's two barriers related by its measured gap, and were 0.45 eV off for electrons and 0.53 for holes (root mean square), with the largest misses on wide gaps. Their differences between two substrates under one metal beat predicting none, though for electrons only narrowly without the gaps of over 5 eV, but those between two metals on one substrate didn't: they were 0.44 eV off against 0.38, though 70% of those measured at 0.2 eV or more had the right sign. The works were compared with those of 62 pairs, mostly from liquid drops on ceramics or glass and then raised by 28% (the median by which the solid metals' calculated surface energies exceed their liquids' measured surface tensions), and were 0.76 J/m² too high on average, most of all on nitrides, SiC and diamond, and their differences were worse than predicting none (1.04 against 0.54 J/m²). The dipole is unchecked. Where two metals' barriers were calculated to differ by 0.65 eV or more, the measured difference was typically a third of that, so a ranking of metals is the calculation's, and may not hold in real contacts. The 25 electron barriers that were calculated at 0.6 eV or less, with 1.5 eV or more for holes, were 0.5 eV too low on average. About a fifth of the library was added after this comparison: most of its magnets, ordered alloys and semimetals, every crystal of over 24 atoms, and those with Pr, Nd or a noble gas. Eleven electron barriers with those metals, seven of them Cr's, were then 0.77 eV off, or 0.43 without Cr on BN, which was 2.2 eV too low. Three more were stopped unfinished.", "properties": {"electron barrier": {"bar": "missed, with an error in a change of substrate of 0.63 eV, against a bar of 0.40 and 1.31 for predicting no change", "least_change_taken_as_resolved": "0.65 eV"}, "hole barrier": {"bar": "missed, with an error in a change of substrate of 0.80 eV, against a bar of 0.40 and 1.71 for predicting no change", "least_change_taken_as_resolved": "0.8 eV"}}, "failed": {"a barrier's change between two metals on one substrate": "an error of 0.44 eV, against a bar of 0.40 and 0.38 for predicting no change", "work of separation": "an error in a change of 1.04 J/m², against a bar of 0.45 and 0.54 for predicting no change"}}, "known_limit": "Against measurements of liquid metals on crystals with a gap, this method's works of separation did worse than predicting no change. They are those of ideal, clean faces, and can be many times the measured ones, above all on diamond, SiC and nitrides.", "warnings": ["Nothing tests how far the two crystals would react in time, or whether this interface could be grown. Other faces, endings or oxygen contents can give very different values."], "substrate": {"formula": "BaAl2O4", "space_group": "P6_322", "lattice_lengths_A": [5.183, 5.183, 8.867], "face": "(0001)", "cells_in_the_ending": 1, "outer_planes_before_relaxing": "Al, O₃ at 0.5 Å, Al at 1.0 Å, BaO at 2.7 Å", "on_the_relaxed_bare_face": "each element's outermost atom lies at a depth of 0.0 Å for Al, 0.2 Å for O and 2.4 Å for Ba", "hse06_gap_eV": 5.63, "r2scan_rvv10_gap_without_spin_orbit_coupling_eV": 4.43, "spin_orbit_coupling_included": true, "bare_ionisation_energy_eV": 7.17, "bare_electron_affinity_eV": 1.54}, "film": {"formula": "Ti", "space_group": "P6_3/mmc", "lattice_lengths_A": [2.93, 2.93, 4.638], "face": "(0001)", "cells_in_the_ending": 1, "outer_planes_before_relaxing": "Ti, Ti at 2.3 Å", "note": "The lattice lengths are the unstrained crystal's, and the bare levels the strained film's.", "bare_work_function_eV": 4.59}, "fit": "3 cells of Ti(0001) on 1 of BaAl₂O₄(0001), with [01-10] along [11-20], in 23.3 Å² and 50 atoms; the film is strained by +2.1% and +2.1% in the plane and −1.3% along its normal", "values": {"electron_barrier_eV": 1.2, "hole_barrier_eV": 4.44, "work_of_separation_J_per_m2": 2.5, "shortest_distance_across_A": 1.99, "interface_dipole_eV": 1.85}, "standard_errors": {}, "definitions": {"electron_barrier_eV": "The substrate's conduction edge less the Fermi level.", "hole_barrier_eV": "The Fermi level less the substrate's valence edge.", "work_of_separation_J_per_m2": "The energy to part the interface into two relaxed slabs, with the film still strained.", "shortest_distance_across_A": "The shortest distance between an atom of the substrate and one of the film.", "interface_dipole_eV": "How far joining raises the film's levels against the substrate's, from where a common vacuum level puts them."}, "search": ["the learned potential PET-MAD, with D3's dispersion, relaxed 32 placings of 2 pairs of endings, and has a work of separation of 2.77 J/m² for this one", "BaAl₂O₄ ends, before relaxing and in one cell of its face, in Al, O₃ at 0.5 Å, Al at 1.0 Å, BaO at 2.7 Å", "Ti ends, before relaxing and in one cell of its face, in Ti, Ti at 2.3 Å"], "other_endings": ["in the same DFT with BaAl₂O₄ ending in BaO, Al at 1.7 Å, O₃ at 2.2 Å, Al at 2.7 Å, which ranks 0.76 J/m² behind: electron barrier 0.89 eV, hole barrier 4.75 eV, dipole +3.14 eV and work of separation 1.74 J/m², with a bare ionisation energy of 6.19 eV for BaAl₂O₄ and Ti–O nearest across (its joined cell's furthest atom, of Ti, moved 0.48 Å)"], "bonding": "shortest distance across 1.99 Å (Ti–O, the film's atom first); contacts within 1.17 times their covalent radii and 0.7 Å of both atoms' shortest: Ti–O 8.6 per nm² at 1.99–2.09 Å, Ti–Al 8.6 per nm² at 2.72–2.76 Å", "structure": {"cell_A": [[5.183, 0.0, 0.0], [-2.592, 4.489, 0.0], [0.0, 0.0, 44.8]], "symbols": "Ba O Al O O O Al Ba O Al O O O Al Ba O Al O O O Al Ba O Al O O O Al Ba O Al O O O Al Ti Ti Ti Ti Ti Ti Ti Ti Ti Ti Ti Ti Ti Ti Ti", "substrate_atoms": 35, "positions_from_the_learned_potential_A": [[2.59, 4.49, 6.89], [2.6, 1.5, 6.63], [2.59, 1.5, 8.36], [3.5, 2.91, 8.94], [0.91, 1.58, 8.94], [3.36, 0.01, 8.95], [-0.0, 2.99, 9.42], [5.18, 0.0, 11.16], [0.0, 2.99, 11.16], [-0.0, 2.99, 12.9], [1.82, 0.0, 13.38], [-0.91, 1.58, 13.38], [1.68, 2.91, 13.38], [2.59, 1.5, 13.86], [0.0, 0.0, 15.59], [2.59, 1.5, 15.59], [2.59, 1.5, 17.33], [-1.68, 2.91, 17.81], [0.91, 1.58, 17.81], [3.36, 0.0, 17.81], [-0.0, 2.99, 18.29], [0.0, 0.0, 20.03], [-0.0, 2.99, 20.03], [-0.0, 2.99, 21.77], [1.82, 0.0, 22.24], [-0.91, 1.58, 22.24], [1.68, 2.91, 22.24], [2.59, 1.5, 22.73], [2.62, 4.39, 24.34], [2.54, 1.63, 24.48], [2.58, 1.12, 26.15], [3.57, 2.29, 27.0], [0.96, 1.18, 26.86], [0.54, 3.96, 25.96], [0.12, 2.76, 27.12], [0.75, 0.81, 38.17], [-0.97, 3.81, 36.03], [0.75, 0.82, 33.7], [-1.22, 3.82, 31.46], [0.91, 0.84, 28.92], [3.34, 2.31, 38.17], [4.21, 0.81, 36.03], [3.35, 2.31, 33.7], [4.35, 1.05, 31.37], [3.32, 2.43, 28.98], [0.75, 3.81, 38.17], [1.62, 2.31, 36.03], [0.75, 3.81, 33.7], [1.74, 2.1, 31.44], [0.72, 3.77, 29.61]], "relaxed_positions_A": [[2.59, 4.49, 6.89], [2.6, 1.5, 6.63], [2.59, 1.5, 8.36], [3.5, 2.91, 8.94], [0.91, 1.58, 8.94], [3.36, 0.01, 8.95], [-0.0, 2.99, 9.42], [5.18, 0.0, 11.16], [0.0, 2.99, 11.16], [0.0, 2.99, 12.9], [1.82, 0.0, 13.38], [-0.91, 1.58, 13.38], [1.68, 2.91, 13.38], [2.59, 1.5, 13.86], [0.0, 0.0, 15.59], [2.59, 1.5, 15.59], [2.59, 1.5, 17.33], [-1.68, 2.91, 17.81], [0.91, 1.58, 17.81], [3.36, 0.0, 17.81], [0.0, 2.99, 18.29], [0.0, 0.0, 20.03], [0.0, 2.99, 20.03], [0.0, 2.99, 21.77], [1.82, 0.0, 22.24], [-0.91, 1.58, 22.24], [1.68, 2.91, 22.24], [2.59, 1.5, 22.74], [2.62, 4.36, 24.39], [2.54, 1.65, 24.49], [2.57, 1.1, 26.14], [3.55, 2.28, 27.0], [0.94, 1.17, 26.85], [0.47, 3.93, 25.89], [0.11, 2.77, 27.13], [0.72, 0.81, 38.16], [-1.01, 3.81, 36.01], [0.72, 0.82, 33.69], [-1.18, 3.82, 31.47], [0.93, 0.83, 28.91], [3.31, 2.31, 38.16], [4.18, 0.81, 36.01], [3.31, 2.32, 33.69], [4.29, 0.99, 31.4], [3.28, 2.46, 28.97], [0.72, 3.81, 38.16], [1.59, 2.31, 36.01], [0.72, 3.81, 33.69], [1.68, 2.16, 31.46], [0.72, 3.8, 29.57]], "largest_force_eV_per_A": 0.038}, "run_times": ["structure search with the learned potential PET-MAD and D3 (50 atoms): 148 s on 16 vCPUs (AMD EPYC).", "r²SCAN+rVV10 potentials and edges of a bulk crystal in our DFT code (14 atoms): 6 s on 16 vCPUs (AMD EPYC).", "HSE06 band edges of a bulk crystal in our DFT code (14 atoms): 11 s on 16 vCPUs (AMD EPYC).", "r²SCAN+rVV10 relaxation of a slab in our DFT code, 5 runs (15 to 50 atoms): 42 to 165 s each on 16 vCPUs (Intel Xeon).", "r²SCAN+rVV10 single point of a slab in our DFT code, 5 runs (15 to 50 atoms): 32 to 219 s each on 16 vCPUs (Intel Xeon)."]}